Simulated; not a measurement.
{"material": "Fddd Sc₂S₃(001) on F-43m InP(110)", "family": "junctions of semiconductors and insulators", "design": {"substrate": "InP", "film": "Sc2S3", "fit": 1}, "method": "One abrupt interface between two stoichiometric slabs in vacuum, at 0 K, with the film strained to the substrate. Indices are on the axes of each space group's standard setting. Each crystal was relaxed beforehand in r²SCAN+rVV10 in VASP. The learned potential PET-MAD ranked its faces and endings, and with D3 chose the arrangement, and but for magnetic metals and some other magnets set the film's thinning and inner displacements and each slab's far face, which DFT holds as they are. r²SCAN+rVV10 in our DFT code (PAW, 480 eV, dipole correction) relaxed up to 6 Å on each side of the interface, and the same atoms of each slab alone, for up to three pairs of endings. The values are those of the pair with the highest work of separation less the cost of its two cuts, which is the potential's less what the bare slabs gain in DFT. Band edges are those of the unstrained bulk crystals in HSE06, plus any spin–orbit shift from r²SCAN in VASP, lined up by the atoms' potentials in each slab's middle, and followed to the interface along any field there.", "check_against_measurements": {"summary": "The valence offsets were compared with published measurements on 103 pairs, whatever face was measured, and the conduction offsets on 40, many of them derived from measured gaps. They were 0.91 and 0.93 eV off (root mean square). Half of the valence offsets were within 0.38 eV, but 19 missed by over 1 eV, and the worst by 3.9 eV. Sorted afterwards, those with a face that is said to be made neutral by a partly filled plane, or with a warning of a field, did no better than predicting no change, and those with a gap of over 6 eV were about 1.2 eV off. The work and the dipole are unchecked. About a fifth of the library was added after this comparison: most of its magnets, ordered alloys and semimetals, every crystal of over 24 atoms, and those with Pr, Nd or a noble gas.", "properties": {"valence offset": {"bar": "missed, with a mean error in a change of 0.92 eV, against a bar of 0.35 and 1.76 for predicting no change", "least_change_taken_as_resolved": "0.95 eV"}, "conduction offset": {"bar": "missed, with a mean error in a change of 0.70 eV, against a bar of 0.35 and 1.42 for predicting no change", "least_change_taken_as_resolved": "0.95 eV"}}}, "known_limit": "Our DFT code often warns that a k-mesh, which is shifted off Γ, lacks the crystal's symmetry. For 107 bulk crystals with that warning, the HSE06 gaps were within 0.1 eV of VASP's. Its effect on the slabs is untested.", "warnings": ["Nothing tests how far the two crystals would react in time, or whether this interface could be grown. Other faces, endings or oxygen contents can give very different values."], "substrate": {"formula": "InP", "space_group": "F-43m", "lattice_lengths_A": [5.886, 5.886, 5.886], "face": "(110)", "cells_in_the_ending": 1, "outer_planes_before_relaxing": "InP, InP at 2.1 Å", "on_the_relaxed_bare_face": "each element's outermost atom lies at a depth of 0.0 Å for P and 0.7 Å for In", "hse06_gap_eV": 1.38, "r2scan_rvv10_gap_without_spin_orbit_coupling_eV": 1.06, "spin_orbit_coupling_included": true, "bare_ionisation_energy_eV": 5.61, "bare_electron_affinity_eV": 4.23}, "film": {"formula": "Sc2S3", "space_group": "Fddd", "lattice_lengths_A": [7.385, 10.382, 22.053], "face": "(001)", "cells_in_the_ending": 1, "outer_planes_before_relaxing": "ScS₂, Sc₂S₂ at 1.8 Å", "on_the_relaxed_bare_face": "each element's outermost atom lies at a depth of 0.0 Å for S and 0.3 Å for Sc", "note": "The lattice lengths are the unstrained crystal's, and the bare levels the strained film's.", "hse06_gap_eV": 1.93, "r2scan_rvv10_gap_without_spin_orbit_coupling_eV": 1.31, "spin_orbit_coupling_included": false, "bare_ionisation_energy_eV": 5.95, "bare_electron_affinity_eV": 4.01}, "fit": "2 cells of Sc₂S₃(001) on 3 of InP(110), with [100] along [1-1-2], in 73.5 Å² and 146 atoms; the film is strained by −1.8% and −2.4% in the plane and +1.2% along its normal", "values": {"valence_offset_eV": -0.65, "conduction_offset_eV": -0.1, "work_of_separation_J_per_m2": 0.49, "shortest_distance_across_A": 2.73, "interface_dipole_eV": -0.31, "alignment": "between types I and II, as the two conduction edges are nearly level"}, "standard_errors": {}, "definitions": {"valence_offset_eV": "The film's valence edge less the substrate's.", "conduction_offset_eV": "The film's conduction edge less the substrate's.", "work_of_separation_J_per_m2": "The energy to part the interface into two relaxed slabs, with the film still strained.", "shortest_distance_across_A": "The shortest distance between an atom of the substrate and one of the film.", "interface_dipole_eV": "How far joining raises the film's levels against the substrate's, from where a common vacuum level puts them."}, "search": ["the learned potential PET-MAD, with D3's dispersion, relaxed 32 placings, and has a work of separation of 0.64 J/m² for this one", "InP ends, before relaxing and in one cell of its face, in InP, InP at 2.1 Å", "Sc₂S₃ ends, before relaxing and in one cell of its face, in ScS₂, Sc₂S₂ at 1.8 Å"], "other_endings": [], "bonding": "shortest distance across 2.73 Å (S–In, the film's atom first); contacts within 1.17 times their covalent radii and 0.7 Å of both atoms' shortest: S–In 1.4 per nm² at 2.73 Å, Sc–P 2.7 per nm² at 2.75 Å", "structure": {"cell_A": [[4.162, 5.886, 0.0], [-8.324, 5.886, 0.0], [0.0, 0.0, 57.6]], "symbols": "In P In P In P In P In P In P In P In P In P In P In P In P In P In P In P In P In P In P In P In P In P In P In P In P In P In P In P In P In P In P In P In P In P Sc S S Sc S S Sc S S Sc Sc S S Sc S S Sc S S Sc Sc S S Sc S S Sc S S Sc Sc S S Sc S S Sc S S Sc Sc S S Sc S S Sc S S Sc Sc S S Sc S S Sc S S Sc Sc S S Sc S S Sc S S Sc Sc S S Sc S S Sc S S Sc", "substrate_atoms": 66, "positions_from_the_learned_potential_A": [[-4.16, 5.47, 7.71], [-2.08, 10.12, 7.05], [-2.08, 8.82, 9.27], [-4.16, 7.35, 9.37], [-4.16, 5.87, 11.46], [-2.08, 10.27, 11.4], [-2.08, 8.83, 13.51], [-4.16, 7.36, 13.51], [-4.16, 5.89, 15.59], [-2.08, 10.3, 15.59], [-2.08, 8.83, 17.67], [-4.16, 7.36, 17.67], [-4.16, 5.89, 19.75], [-2.08, 10.3, 19.75], [-2.08, 8.83, 21.83], [-4.16, 7.36, 21.83], [-4.11, 5.85, 23.84], [-6.21, 4.42, 23.97], [-2.01, 8.92, 26.12], [-4.06, 7.47, 25.81], [-4.0, 6.04, 27.81], [-6.25, 4.81, 28.14], [-4.16, 11.35, 7.71], [2.08, 4.23, 7.05], [-6.24, 8.82, 9.27], [0.0, 1.47, 9.37], [-4.16, 11.75, 11.46], [2.08, 4.38, 11.4], [2.08, 2.94, 13.51], [0.0, 1.47, 13.51], [0.0, 0.0, 15.59], [2.08, 4.41, 15.59], [2.08, 2.94, 17.67], [0.0, 1.47, 17.67], [0.0, 0.0, 19.75], [2.08, 4.41, 19.75], [2.08, 2.94, 21.83], [0.0, 1.47, 21.83], [-8.32, 5.88, 23.91], [2.05, 4.49, 23.84], [-6.2, 8.79, 25.76], [-0.02, 1.52, 26.0], [3.9, 5.99, 28.08], [2.26, 4.12, 27.91], [-0.0, 5.47, 7.71], [-2.08, 4.23, 7.05], [-2.08, 2.93, 9.27], [0.0, 7.35, 9.37], [0.0, 5.87, 11.46], [-2.08, 4.38, 11.4], [-2.08, 2.94, 13.51], [-0.0, 7.36, 13.51], [0.0, 5.89, 15.59], [-2.08, 4.41, 15.59], [-2.08, 2.94, 17.67], [-0.0, 7.36, 17.67], [0.0, 5.89, 19.75], [-2.08, 4.41, 19.75], [-2.08, 2.94, 21.83], [-0.0, 7.36, 21.83], [-0.06, 5.93, 23.95], [-2.08, 4.36, 23.93], [-2.18, 2.88, 25.98], [-0.06, 7.26, 26.21], [0.01, 5.28, 27.94], [-2.3, 4.25, 28.1], [-4.68, 5.78, 50.28], [-6.64, 7.18, 50.55], [-2.71, 4.38, 50.55], [-7.8, 5.78, 48.77], [-5.72, 4.29, 48.65], [-3.64, 7.27, 48.64], [-5.72, 8.72, 48.75], [-2.6, 4.34, 46.89], [-6.75, 7.22, 46.89], [-4.68, 5.78, 46.78], [-7.8, 5.78, 45.0], [-3.65, 7.21, 44.95], [-5.71, 4.35, 44.95], [-2.6, 8.72, 43.17], [-6.78, 7.23, 43.13], [-2.58, 4.34, 43.13], [-4.68, 5.78, 43.09], [-5.76, 4.29, 41.32], [-3.6, 7.28, 41.32], [-7.8, 5.78, 41.26], [-2.6, 8.73, 39.42], [-2.56, 4.33, 39.37], [-6.8, 7.23, 39.37], [-3.64, 2.84, 37.59], [-3.61, 7.28, 37.55], [-5.74, 4.28, 37.55], [-1.56, 5.78, 37.51], [-6.75, 7.29, 35.74], [-2.6, 4.27, 35.74], [-2.6, 8.72, 35.68], [-3.66, 2.85, 33.89], [-5.76, 4.25, 33.7], [-3.64, 7.24, 33.75], [-4.72, 5.8, 31.99], [-2.61, 4.34, 32.01], [-6.77, 7.26, 31.97], [-2.61, 8.63, 31.94], [-3.85, 7.31, 30.05], [-5.62, 4.12, 30.07], [-5.84, 8.85, 30.28], [1.56, 5.78, 50.28], [-0.4, 7.18, 50.55], [-4.79, 10.27, 50.55], [-1.56, 5.78, 48.77], [0.53, 4.29, 48.65], [-1.56, 1.38, 48.64], [-3.64, 2.84, 48.75], [-4.68, 10.23, 46.89], [-0.51, 7.22, 46.89], [1.56, 5.78, 46.78], [-1.56, 5.78, 45.0], [-1.57, 1.33, 44.95], [0.53, 4.35, 44.95], [-0.52, 2.84, 43.17], [-0.53, 7.23, 43.13], [-4.66, 10.22, 43.13], [1.57, 5.78, 43.09], [0.48, 4.29, 41.32], [-1.52, 1.39, 41.32], [-1.56, 5.78, 41.26], [-0.52, 2.84, 39.42], [-4.64, 10.22, 39.37], [-0.55, 7.23, 39.37], [-5.72, 8.72, 37.59], [-1.53, 1.4, 37.55], [0.51, 4.28, 37.55], [-7.8, 5.78, 37.51], [-0.51, 7.29, 35.74], [-4.69, 10.16, 35.74], [-0.52, 2.84, 35.68], [-5.71, 8.71, 33.91], [0.56, 4.29, 33.86], [-1.58, 1.4, 33.85], [1.59, 5.81, 32.09], [-4.67, 10.18, 31.97], [-0.42, 7.33, 31.87], [-0.5, 2.84, 32.09], [-1.47, 1.31, 30.14], [0.43, 4.4, 30.43], [-3.35, 2.92, 30.18]], "relaxed_positions_A": [[-4.16, 5.47, 7.71], [-2.08, 10.12, 7.05], [-2.08, 8.82, 9.27], [-4.16, 7.35, 9.37], [-4.16, 5.87, 11.46], [-2.08, 10.27, 11.4], [-2.08, 8.83, 13.51], [-4.16, 7.36, 13.51], [-4.16, 5.89, 15.59], [-2.08, 10.3, 15.59], [-2.08, 8.83, 17.67], [-4.16, 7.36, 17.67], [-4.16, 5.89, 19.75], [-2.08, 10.3, 19.75], [-2.08, 8.83, 21.83], [-4.16, 7.36, 21.83], [-4.16, 5.86, 23.88], [-6.24, 4.41, 23.91], [-2.1, 8.95, 26.09], [-4.09, 7.37, 25.92], [-4.18, 5.88, 27.95], [-6.36, 4.58, 28.12], [-4.16, 11.35, 7.71], [2.08, 4.23, 7.05], [-6.24, 8.82, 9.27], [0.0, 1.47, 9.37], [-4.16, 11.75, 11.46], [2.08, 4.38, 11.4], [2.08, 2.94, 13.51], [0.0, 1.47, 13.51], [0.0, 0.0, 15.59], [2.08, 4.41, 15.59], [2.08, 2.94, 17.67], [0.0, 1.47, 17.67], [0.0, 0.0, 19.75], [2.08, 4.41, 19.75], [2.08, 2.94, 21.83], [0.0, 1.47, 21.83], [-8.33, 5.88, 23.92], [2.04, 4.46, 23.87], [-6.18, 8.76, 25.82], [-0.08, 1.59, 25.93], [4.02, 5.89, 27.88], [2.25, 4.1, 28.0], [-0.0, 5.47, 7.71], [-2.08, 4.23, 7.05], [-2.08, 2.93, 9.27], [0.0, 7.35, 9.37], [0.0, 5.87, 11.46], [-2.08, 4.38, 11.4], [-2.08, 2.94, 13.51], [0.0, 7.36, 13.51], [0.0, 5.89, 15.59], [-2.08, 4.41, 15.59], [-2.08, 2.94, 17.67], [0.0, 7.36, 17.67], [0.0, 5.89, 19.75], [-2.08, 4.41, 19.75], [-2.08, 2.94, 21.83], [0.0, 7.36, 21.83], [-0.07, 5.92, 23.98], [-2.11, 4.37, 23.94], [-2.24, 2.91, 26.04], [-0.11, 7.25, 26.21], [0.0, 5.24, 27.97], [-2.28, 4.21, 28.24], [-4.32, 5.71, 50.54], [-6.29, 7.11, 50.81], [-2.36, 4.31, 50.81], [-7.45, 5.71, 49.03], [-5.36, 4.22, 48.91], [-3.28, 7.2, 48.91], [-5.36, 8.65, 49.01], [-2.25, 4.27, 47.15], [-6.4, 7.15, 47.15], [-4.33, 5.71, 47.04], [-7.45, 5.71, 45.26], [-3.29, 7.14, 45.21], [-5.36, 4.28, 45.21], [-2.24, 8.65, 43.43], [-6.42, 7.15, 43.39], [-2.22, 4.27, 43.4], [-4.32, 5.71, 43.35], [-5.4, 4.22, 41.58], [-3.25, 7.2, 41.58], [-7.45, 5.71, 41.52], [-2.24, 8.65, 39.68], [-2.21, 4.26, 39.63], [-6.44, 7.16, 39.63], [-3.28, 2.76, 37.85], [-3.26, 7.21, 37.81], [-5.38, 4.21, 37.81], [-1.2, 5.71, 37.77], [-6.4, 7.22, 36.0], [-2.25, 4.2, 36.0], [-2.24, 8.65, 35.94], [-3.3, 2.78, 34.14], [-5.41, 4.2, 34.05], [-3.29, 7.2, 34.03], [-4.36, 5.71, 32.23], [-2.21, 4.29, 32.34], [-6.4, 7.24, 32.18], [-2.21, 8.61, 32.19], [-3.53, 7.25, 30.22], [-5.2, 4.11, 30.57], [-5.48, 8.82, 30.42], [1.92, 5.71, 50.54], [-0.05, 7.11, 50.81], [-4.44, 10.19, 50.81], [-1.2, 5.71, 49.03], [0.88, 4.22, 48.91], [-1.2, 1.31, 48.91], [-3.28, 2.77, 49.01], [-4.33, 10.16, 47.15], [-0.16, 7.15, 47.15], [1.92, 5.71, 47.04], [-1.2, 5.71, 45.26], [-1.21, 1.26, 45.21], [0.88, 4.28, 45.21], [-0.16, 2.77, 43.43], [-0.18, 7.15, 43.39], [-4.3, 10.15, 43.4], [1.92, 5.71, 43.35], [0.84, 4.22, 41.58], [-1.17, 1.32, 41.58], [-1.2, 5.71, 41.52], [-0.16, 2.77, 39.68], [-4.29, 10.15, 39.63], [-0.2, 7.16, 39.63], [-5.36, 8.65, 37.85], [-1.18, 1.32, 37.81], [0.86, 4.21, 37.81], [-7.45, 5.71, 37.77], [-0.16, 7.22, 36.0], [-4.33, 10.09, 36.0], [-0.16, 2.77, 35.94], [-5.36, 8.65, 34.12], [0.91, 4.21, 34.11], [-1.22, 1.33, 34.1], [1.94, 5.75, 32.28], [-4.34, 10.11, 32.2], [-0.08, 7.23, 32.21], [-0.14, 2.77, 32.28], [-1.17, 1.26, 30.34], [0.74, 4.36, 30.63], [-3.09, 2.9, 30.51]], "largest_force_eV_per_A": 0.037}, "run_times": ["structure search with the learned potential PET-MAD and D3 (146 atoms): 166 s on 16 vCPUs (Intel Xeon).", "r²SCAN+rVV10 potentials and edges of a bulk crystal in our DFT code, 2 runs (2 to 20 atoms): 6 to 13 s each on 16 vCPUs (AMD EPYC, Intel Xeon).", "HSE06 band edges of a bulk crystal in our DFT code (2 atoms): 19 s on 16 vCPUs (Intel Xeon).", "HSE06 band edges of a bulk crystal in our DFT code (20 atoms): 10 s on 60 vCPUs (AMD EPYC).", "r²SCAN+rVV10 relaxation of a slab in our DFT code, 4 runs (66 to 146 atoms): 38 to 834 s each on 16 vCPUs (AMD EPYC).", "r²SCAN+rVV10 single point of a slab in our DFT code, 3 runs (66 to 146 atoms): 31 to 151 s each on 16 vCPUs (AMD EPYC)."]}